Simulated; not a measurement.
{"title": "Ordered monolayers of R–SO₃H (R = butyl) on bare Cu(111)", "method": "Plane-wave PAW DFT in VASP 6.6.1, at 0 K with no vibrations. rev-vdW-DF2 relaxed the structures, and r²SCAN+rVV10, optB88-vdW and BEEF-vdW are single points on those. The three vdW-DFs use VASP's recommended PAW datasets at 500 eV, and r²SCAN+rVV10 harder ones at 600 eV. The single points have real-space projectors, a dipole correction and on a metal a finer mesh of k-points than the relaxations. Smearing is Gaussian, of 0.15 eV on a metal and otherwise 0.03, and energies are extrapolated to none. At each density, rigid molecules with extended chains were packed from random starts, the learned potential PET-MAD-S with D3 relaxed and varied the best of those, and DFT relaxed the lowest few. The free molecule is the lowest of up to four conformers, with its chain extended.", "known_errors": "This kind of calculation missed our marks against measured monolayers, each of which was compared at its measured density, or else at the one with the lowest energy per molecule. For 33 layers the change of work function was off by 0.5 to 0.6 eV (69 to 87%, by the functional), mostly too negative, which is about as poor as guessing one value. Only 8 of those were measured from a clean face, and there rev-vdW-DF2 was off by 0.4 eV (56%). The tilts of 22 were off by 23° (109%), mostly too large. The thicknesses of 13 were off by 18%, and the densities of 18 by 19%, both mostly too small. The energies are unchecked. A second, harder search of 55 random layers found a packing over 0.1 eV lower for 3 of them, by up to 0.3 eV (16%). It moved their changes of work function, which depend strongly on the packing, by about 0.14 eV (12%) on average, and by up to 1.6 eV. Finer k-points moved 16 layers' energies by at most 0.02 eV (0.3% on average). The layer is a perfect crystal with at most three molecules in its cell, on a flat face. So small a cell can space the heads unevenly, which overstates a layer's crowding. A real layer has disordered chains, domains and pinholes, and may rebuild the face, as thiolates do on Cu, Ag and Au by binding adatoms. The search started from the stated form of the head, with acidic protons free to move, so another form may be lower. No barrier to forming the layer, or to its falling apart, was calculated. The energies leave out the entropy that a gas loses on binding, and any solvent, so they don't by themselves say which density forms. ", "face": {"name": "bare Cu(111)", "made": "The slab was cut from the bulk crystal, with 4 atomic layers. The lowest 2 are held at the bulk's places. It keeps the lattice constants of r²SCAN+rVV10, and was relaxed again in each layer's own cell."}, "molecule": {"formula": "C₄H₁₀O₃S", "smiles": "OS(=O)(=O)CCCC", "R": "butyl"}, "equation": "R–SO₃H → RSO₃* + ½ H₂", "notation": "* marks what is on the face, and a negative energy is downhill from the clean face and the gas. A tilt is from the face's normal, and the thickness runs from the clean face's highest atom to each molecule's highest, both other than H, and is averaged over the cell's molecules. The change of work function is that of the vacuum level over the face, against that under the slab.", "layers": [{"molecules_per_nm²": 5.21, "area_per_molecule_Å²": 19.2, "molecules_in_the_cell": 2, "k_points": "5×10", "energy_of_the_equation_per_molecule_eV": {"rev-vdW-DF2": -1.15, "r²SCAN+rVV10": -1.48, "optB88-vdW": -1.44, "BEEF-vdW": -0.66}, "energy_per_area_in_rev-vdW-DF2_eV_per_nm²": -6.0, "change_of_work_function_eV": {"rev-vdW-DF2": -0.53, "r²SCAN+rVV10": -0.55, "optB88-vdW": -0.47, "BEEF-vdW": -0.34}, "work_function_of_the_clean_slab_eV": {"rev-vdW-DF2": 5.07, "r²SCAN+rVV10": 4.95, "optB88-vdW": 5.08, "BEEF-vdW": 4.99}, "tilt_of_each_tail_degrees": [28, 26], "thickness_Å": 7.5, "gauche_bonds_within_the_cell's_tails": 0, "each_molecule's_bonds_to_the_face_Å": ["O–Cu 2.06, O–Cu 2.13, O–Cu 2.24", "O–Cu 1.98, O–Cu 2.03"], "packings_relaxed_with_the_potential": 80, "DFT's_other_packings_above_it_eV_per_molecule": [0.01, 0.1]}, {"molecules_per_nm²": 4.55, "area_per_molecule_Å²": 22.0, "molecules_in_the_cell": 1, "k_points": "8×9", "energy_of_the_equation_per_molecule_eV": {"rev-vdW-DF2": -1.23, "r²SCAN+rVV10": -1.51, "optB88-vdW": -1.52, "BEEF-vdW": -0.86}, "energy_per_area_in_rev-vdW-DF2_eV_per_nm²": -5.6, "change_of_work_function_eV": {"rev-vdW-DF2": -0.17, "r²SCAN+rVV10": -0.18, "optB88-vdW": -0.09, "BEEF-vdW": 0.02}, "work_function_of_the_clean_slab_eV": {"rev-vdW-DF2": 5.07, "r²SCAN+rVV10": 4.94, "optB88-vdW": 5.09, "BEEF-vdW": 4.97}, "tilt_of_each_tail_degrees": [35], "thickness_Å": 7.2, "gauche_bonds_within_the_cell's_tails": 0, "each_molecule's_bonds_to_the_face_Å": ["O–Cu 2.00, O–Cu 2.01"], "packings_relaxed_with_the_potential": 72, "DFT's_other_packings_above_it_eV_per_molecule": [0.01, 0.01]}, {"molecules_per_nm²": 3.64, "area_per_molecule_Å²": 27.4, "molecules_in_the_cell": 1, "k_points": "7×10", "energy_of_the_equation_per_molecule_eV": {"rev-vdW-DF2": -1.15, "r²SCAN+rVV10": -1.44, "optB88-vdW": -1.41, "BEEF-vdW": -0.82}, "energy_per_area_in_rev-vdW-DF2_eV_per_nm²": -4.2, "change_of_work_function_eV": {"rev-vdW-DF2": -0.01, "r²SCAN+rVV10": -0.03, "optB88-vdW": 0.04, "BEEF-vdW": 0.15}, "work_function_of_the_clean_slab_eV": {"rev-vdW-DF2": 5.07, "r²SCAN+rVV10": 4.95, "optB88-vdW": 5.08, "BEEF-vdW": 4.99}, "tilt_of_each_tail_degrees": [47], "thickness_Å": 6.5, "gauche_bonds_within_the_cell's_tails": 0, "each_molecule's_bonds_to_the_face_Å": ["O–Cu 2.01, O–Cu 2.01"], "packings_relaxed_with_the_potential": 74, "DFT's_other_packings_above_it_eV_per_molecule": [0.0, 0.11]}], "between_the_densities": {"molecules_per_nm²_with_the_lowest_energy_per_molecule": {"rev-vdW-DF2": 4.55, "r²SCAN+rVV10": 4.55, "optB88-vdW": 4.55, "BEEF-vdW": 4.55}, "one_density_is_within_0.05_eV_of_the_lowest_in_every_method": true, "energy_of_each_added_molecule_eV": {"from 3.64 to 4.55 per nm²": {"rev-vdW-DF2": -1.6, "r²SCAN+rVV10": -1.8, "optB88-vdW": -1.9, "BEEF-vdW": -1.0}, "from 4.55 to 5.21 per nm²": {"rev-vdW-DF2": -0.6, "r²SCAN+rVV10": -1.3, "optB88-vdW": -0.9, "BEEF-vdW": 0.8}}, "note": "An added molecule's energy is a small difference between two layers, which magnifies their errors several times."}, "structure_of_one_layer": {"molecules_per_nm²": 4.55, "cell_Å": [[-2.518, 4.36, 0.0], [-3.776, -2.18, 0.0], [0.0, 0.0, 36.0]], "atoms_Å": ["Cu -2.52 1.45 1.00 held", "Cu -1.26 0.73 3.06 held", "Cu 0.02 0.02 5.12", "Cu -5.01 1.46 7.15", "Cu -1.26 -0.73 1.00 held", "Cu -2.52 2.91 3.06 held", "Cu -1.25 2.17 5.16", "Cu -3.74 -0.74 7.26", "Cu -3.78 -0.73 1.00 held", "Cu -2.52 -1.45 3.06 held", "Cu -3.75 2.18 5.14", "Cu -2.51 1.48 7.29", "Cu -5.04 1.45 1.00 held", "Cu -3.78 0.73 3.06 held", "Cu -2.52 0.01 5.17", "Cu -1.23 -0.72 7.16", "O -3.78 -1.05 9.24", "S -4.99 -0.87 10.11", "O -5.26 -2.06 10.90", "O -6.16 -0.41 9.28", "C -4.64 0.48 11.23", "C -5.64 0.53 12.38", "C -5.35 1.74 13.28", "C -6.37 1.88 14.41", "H -4.66 1.39 10.61", "H -3.61 0.30 11.56", "H -6.66 0.62 11.98", "H -5.57 -0.40 12.97", "H -5.35 2.66 12.67", "H -4.34 1.65 13.71", "H -7.39 1.98 14.01", "H -6.16 2.77 15.03", "H -6.35 1.00 15.08"]}, "run_times": ["rev-vdW-DF2 relaxation of a molecule in VASP, with the learned potential PET-MAD-S choosing the steps, 3 runs (18 atoms): 219 to 421 s each on 32 vCPUs (AMD EPYC, Intel Xeon).", "single points of a molecule in VASP, in rev-vdW-DF2, optB88-vdW, BEEF-vdW (18 atoms): 311 s on 32 vCPUs (AMD EPYC).", "single points of a molecule in VASP, in r²SCAN+rVV10 (18 atoms): 372 s on 32 vCPUs (AMD EPYC).", "rev-vdW-DF2 relaxation of a molecule in VASP, with the learned potential PET-MAD-S choosing the steps (2 atoms): 160 s on 8 vCPUs (AMD EPYC).", "single points of a molecule in VASP, in rev-vdW-DF2, optB88-vdW, BEEF-vdW (2 atoms): 206 s on 8 vCPUs (AMD EPYC).", "single points of a molecule in VASP, in r²SCAN+rVV10 (2 atoms): 183 s on 8 vCPUs (AMD EPYC).", "search over packings with the learned potential PET-MAD-S and D3 (62 atoms): 323 s on 32 vCPUs (AMD EPYC).", "rev-vdW-DF2 relaxation in VASP, with the learned potential PET-MAD-S choosing the steps, 3 runs (62 atoms): 1,787 to 3,628 s each on 32 vCPUs (AMD EPYC, Intel Xeon).", "rev-vdW-DF2 relaxation in VASP, with the learned potential PET-MAD-S choosing the steps, 13 runs (16 to 37 atoms): 506 to 4,136 s each on 16 vCPUs (AMD EPYC, Intel Xeon).", "single points in VASP, in rev-vdW-DF2, optB88-vdW, BEEF-vdW (62 atoms): 2,496 s on 32 vCPUs (AMD EPYC).", "single points in VASP, in r²SCAN+rVV10, 6 runs (16 to 62 atoms): 620 to 2,984 s each on 32 vCPUs (AMD EPYC).", "single points in VASP, in rev-vdW-DF2, with spin (62 atoms): 802 s on 32 vCPUs (AMD EPYC).", "single points in VASP, in rev-vdW-DF2, optB88-vdW, BEEF-vdW, 7 runs (16 to 37 atoms): 1,169 to 4,266 s each on 16 vCPUs (AMD EPYC, Intel Xeon).", "search over packings with the learned potential PET-MAD-S and D3, 2 runs (33 to 37 atoms): 143 to 214 s each on 16 vCPUs (AMD EPYC, Intel Xeon).", "single points in VASP, in rev-vdW-DF2, with spin, 2 runs (33 to 37 atoms): 484 to 605 s each on 16 vCPUs (Intel Xeon)."]}